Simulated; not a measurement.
{"formula": "Mo2O3(PO4)2", "space_group": "Pnma", "property": "orbital make-up of the electronic states", "method": {"name": "r²SCAN, with Löwdin's projections of the states", "program": "our DFT code", "known_error": "In our tests on 61 crystals, our DFT code and VASP agreed within 0.05 eV on a centre and 1 point on a share nine times in ten, but another choice of orbitals often changes a share by 10 to 60% of itself, and typically moves a centre by 0.1 eV, or by 0.3 for an early metal's d and 0.7 for a metal's p."}, "notes": ["Our DFT code projects the states on free atoms' orbitals, made orthogonal by Löwdin's method, and our own script averages over energy, so counts and shares are approximate.", "A shell's centre is the mean energy of the middle 80% of its filled states, over all its element's atoms, and its marks are the means around their 10% and 90% points. Its count includes its share of the bonds, so a formally empty shell has one too.", "What a shell has below the lowest energy that is counted, as in the 2s bands of N, O and F, is left out, so its count can be short.", "Energies are from the valence-band top, and states are counted down to −12 eV. A shell may have gaps between its marks, so its centre is a mean and needn't be a level. Weight in a distant band can pull a mark far out, and the centre too.", "The shares of the highest filled and the lowest empty state are means over any states that are degenerate with them. Those within 0.3 eV can differ, since a flatter band nearby can outweigh that state.", "The rest of the states lies in shells that aren't named, such as most elements' outer s, or in no orbital, as between the atoms. Most metals' empty p shells aren't projected on, so their neighbours' counts and shares take in part of that weight.", "The remaining notes are on the crystal's structure and ground state.", "A crystal with this formula and space group has been made, but this one began from another, predicted structure, and needn't have the same arrangement of atoms.", "The gap in r²SCAN is typically 20 to 30% too narrow, by our tests."], "structure": {"cell": {"a": 15.944, "b": 6.25, "c": 8.05}, "sites": [["Mo", "4c", 0.0624, 0.25, 0.2334], ["Mo", "4c", 0.1983, 0.25, 0.5897], ["P", "4c", 0.244, 0.25, -0.0044], ["P", "4c", 0.4148, 0.25, 0.588], ["O", "4c", 0.1067, 0.25, 0.6888], ["O", "4c", 0.1524, 0.25, 0.0335], ["O", "4c", 0.159, 0.25, 0.3691], ["O", "4c", 0.2611, 0.25, 0.8087], ["O", "4c", 0.3283, 0.25, 0.5131], ["O", "4c", 0.4812, 0.25, 0.4517], ["O", "4c", 0.4932, 0.25, 0.1113], ["O", "8d", 0.069, 0.5559, 0.2035], ["O", "8d", 0.2101, 0.556, 0.5742]], "relaxed_in": "r²SCAN", "starting_structure": "a guess, made by putting other elements into another crystal's structure, and relaxing or resizing it with learned potentials"}, "values": {"filled_shells": {"Mo 4d": {"electrons_per_atom": 3.3, "centre_eV": -4.28, "lower_mark_eV": -7.2, "upper_mark_eV": -2.2}, "P 3p": {"electrons_per_atom": 1.0, "centre_eV": -5.07, "lower_mark_eV": -6.9, "upper_mark_eV": -2.0}, "O 2p": {"electrons_per_atom": 4.8, "centre_eV": -2.7, "lower_mark_eV": -6.3, "upper_mark_eV": -0.4}}, "shares_within_0.3_eV_of_the_valence_band_top_percent": {"O 2p": 98, "Mo 4d": 1, "the rest": 1}, "shares_within_0.3_eV_of_the_conduction_band_bottom_percent": {"Mo 4d": 68, "O 2p": 27, "P 3p": 2, "the rest": 3}, "shares_of_the_highest_filled_state_percent": {"O 2p": 99, "the rest": 1}, "shares_of_the_lowest_empty_state_percent": {"Mo 4d": 70, "O 2p": 23, "P 3p": 3, "the rest": 3}}, "ground_state": {"method": "r²SCAN", "program": "our DFT code", "energy_above_hull_meV_per_atom": 0, "magnetic_order": "none"}, "run_times": {"this_property": ["Our DFT code, r²SCAN single point with density of states (60 atoms, 36 k-points, 252-point k-mesh for the density of states): 3.7 min on 16 vCPUs (Intel Xeon)."]}}